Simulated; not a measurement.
{"material": "P-4m2 AlInP₂(100) [zincblende (110)] on P-4m2 AlGaAs₂(100) [zincblende (110)]", "family": "junctions of semiconductors and insulators", "design": {"substrate": "AlGaAs2", "film": "AlInP2", "fit": 1}, "method": "One abrupt interface between two stoichiometric slabs in vacuum, at 0 K, with the film strained to the substrate. Indices are on the axes of each space group's standard setting. Each crystal was relaxed beforehand in r²SCAN+rVV10 in VASP. The learned potential PET-MAD ranked its faces and endings, and with D3 chose the arrangement, and but for magnetic metals and some other magnets set the film's thinning and inner displacements and each slab's far face, which DFT holds as they are. r²SCAN+rVV10 in our DFT code (PAW, 480 eV, dipole correction) relaxed up to 6 Å on each side of the interface, and the same atoms of each slab alone, for up to three pairs of endings. The values are those of the pair with the highest work of separation less the cost of its two cuts, which is the potential's less what the bare slabs gain in DFT. Band edges are those of the unstrained bulk crystals in HSE06, plus any spin–orbit shift from r²SCAN in VASP, lined up by the atoms' potentials in each slab's middle, and followed to the interface along any field there.", "check_against_measurements": {"summary": "The valence offsets were compared with published measurements on 103 pairs, whatever face was measured, and the conduction offsets on 40, many of them derived from measured gaps. They were 0.91 and 0.93 eV off (root mean square). Half of the valence offsets were within 0.38 eV, but 19 missed by over 1 eV, and the worst by 3.9 eV. Sorted afterwards, those with a face that is said to be made neutral by a partly filled plane, or with a warning of a field, did no better than predicting no change, and those with a gap of over 6 eV were about 1.2 eV off. The work and the dipole are unchecked. About a fifth of the library was added after this comparison: most of its magnets, ordered alloys and semimetals, every crystal of over 24 atoms, and those with Pr, Nd or a noble gas.", "properties": {"valence offset": {"bar": "missed, with a mean error in a change of 0.92 eV, against a bar of 0.35 and 1.76 for predicting no change", "least_change_taken_as_resolved": "0.95 eV"}, "conduction offset": {"bar": "missed, with a mean error in a change of 0.70 eV, against a bar of 0.35 and 1.42 for predicting no change", "least_change_taken_as_resolved": "0.95 eV"}}}, "warnings": ["Under this face, AlGaAs₂'s ordered cell has planes with unlike shares of Ga and Al, where a random alloy's are alike. So its bare levels and the values belong to this ordering and ending, and needn't be the alloy's.", "Under this face, AlInP₂'s ordered cell has planes with unlike shares of In and Al, where a random alloy's are alike. So its bare levels and the values belong to this ordering and ending, and needn't be the alloy's.", "AlGaAs₂ is a small ordered cell, which stands for a crystal whose mixed atoms are usually disordered. Its gap and band edges may differ from a random one's by a few tenths of an eV.", "AlInP₂ is a small ordered cell, which stands for a crystal whose mixed atoms are usually disordered. Its gap and band edges may differ from a random one's by a few tenths of an eV.", "Nothing tests how far the two crystals would react in time, or whether this interface could be grown. Other faces, endings or oxygen contents can give very different values."], "substrate": {"formula": "AlGaAs2", "space_group": "P-4m2", "lattice_lengths_A": [3.996, 3.996, 5.672], "face": "(100)", "cells_in_the_ending": 1, "outer_planes_before_relaxing": "AlAs, GaAs at 2.0 Å", "on_the_relaxed_bare_face": "each element's outermost atom lies at a depth of 0.0 Å for As, 0.7 Å for Al and 2.2 Å for Ga", "hse06_gap_eV": 1.75, "r2scan_rvv10_gap_without_spin_orbit_coupling_eV": 1.46, "spin_orbit_coupling_included": true, "bare_ionisation_energy_eV": 5.42, "bare_electron_affinity_eV": 3.67}, "film": {"formula": "AlInP2", "space_group": "P-4m2", "lattice_lengths_A": [4.0, 4.0, 5.688], "face": "(100)", "cells_in_the_ending": 1, "outer_planes_before_relaxing": "AlP, InP at 2.0 Å", "on_the_relaxed_bare_face": "each element's outermost atom lies at a depth of 0.0 Å for P, 0.7 Å for Al and 2.1 Å for In", "note": "The lattice lengths are the unstrained crystal's, and the bare levels the strained film's.", "hse06_gap_eV": 2.19, "r2scan_rvv10_gap_without_spin_orbit_coupling_eV": 1.84, "spin_orbit_coupling_included": true, "bare_ionisation_energy_eV": 5.93, "bare_electron_affinity_eV": 3.75}, "fit": "1 cell of AlInP₂(100) on 1 of AlGaAs₂(100), with [010] along [010], in 22.7 Å² and 44 atoms; the film is strained by −0.1% and −0.3% in the plane and +0.2% along its normal", "values": {"valence_offset_eV": -0.43, "conduction_offset_eV": 0.0, "work_of_separation_J_per_m2": 2.14, "shortest_distance_across_A": 2.36, "interface_dipole_eV": 0.08, "alignment": "between types I and II, as the two conduction edges are nearly level"}, "standard_errors": {}, "definitions": {"valence_offset_eV": "The film's valence edge less the substrate's.", "conduction_offset_eV": "The film's conduction edge less the substrate's.", "work_of_separation_J_per_m2": "The energy to part the interface into two relaxed slabs, with the film still strained.", "shortest_distance_across_A": "The shortest distance between an atom of the substrate and one of the film.", "interface_dipole_eV": "How far joining raises the film's levels against the substrate's, from where a common vacuum level puts them."}, "search": ["the learned potential PET-MAD, with D3's dispersion, relaxed 64 placings of 4 pairs of endings, and has a work of separation of 2.11 J/m² for this one", "AlGaAs₂ ends, before relaxing and in one cell of its face, in AlAs, GaAs at 2.0 Å", "AlInP₂ ends, before relaxing and in one cell of its face, in AlP, InP at 2.0 Å", "AlGaAs₂'s indices are on its ordered cell's axes, and its (100) is the (110) face of its parent zincblende", "AlInP₂'s indices are on its ordered cell's axes, and its (100) is the (110) face of its parent zincblende"], "other_endings": ["in the same DFT with AlInP₂ ending in InP, AlP at 2.0 Å, which ranks 0.19 J/m² behind: valence offset −0.44 eV, conduction offset +0.00 eV, dipole −0.08 eV and work of separation 1.94 J/m², with a bare ionisation energy of 5.77 eV for AlInP₂ and P–Al nearest across (its joined cell's furthest atom, of As, moved 0.07 Å)", "in the same DFT with AlGaAs₂ ending in GaAs, AlAs at 2.0 Å, which ranks 0.19 J/m² behind: valence offset −0.42 eV, conduction offset +0.01 eV, dipole +0.00 eV and work of separation 1.95 J/m², with a bare ionisation energy of 5.51 eV for AlGaAs₂ and P–Ga nearest across (its joined cell's furthest atom, of P, moved 0.07 Å)"], "bonding": "shortest distance across 2.36 Å (P–Al, the film's atom first); contacts within 1.17 times their covalent radii and 0.7 Å of both atoms' shortest: P–Al 4.4 per nm² at 2.36 Å, Al–As 4.4 per nm² at 2.46 Å", "structure": {"cell_A": [[3.996, 0.0, 0.0], [0.0, 5.672, 0.0], [0.0, 0.0, 56.0]], "symbols": "Ga As Al As Ga As Al As Ga As Al As Ga As Al As Ga As Al As Ga As Al As In P Al P In P Al P In P Al P In P Al P In P Al P", "substrate_atoms": 24, "positions_from_the_learned_potential_A": [[3.99, 5.25, 7.54], [1.99, 4.08, 6.85], [2.0, 2.85, 8.98], [3.99, 1.43, 9.1], [0.0, 5.65, 11.1], [2.0, 4.22, 11.05], [2.0, 2.84, 13.08], [0.0, 1.42, 13.08], [0.0, 0.0, 15.07], [2.0, 4.25, 15.07], [2.0, 2.84, 17.07], [0.0, 1.42, 17.07], [0.0, 0.0, 19.07], [2.0, 4.25, 19.07], [2.0, 2.84, 21.07], [0.0, 1.42, 21.07], [0.0, 0.0, 23.07], [2.0, 4.25, 23.07], [2.0, 2.83, 25.06], [3.99, 1.42, 25.06], [0.0, 0.0, 27.06], [2.0, 4.24, 27.05], [2.0, 2.83, 29.03], [0.0, 1.41, 29.08], [2.0, 2.28, 48.57], [0.01, 0.95, 49.15], [0.01, 5.52, 47.06], [2.01, 4.23, 47.01], [2.0, 2.69, 44.96], [0.01, 1.13, 45.01], [0.0, 5.54, 42.99], [2.0, 4.26, 42.99], [2.0, 2.71, 40.99], [0.0, 1.15, 40.99], [0.0, 5.54, 38.98], [2.0, 4.26, 38.99], [2.0, 2.71, 36.98], [0.0, 1.15, 36.98], [0.0, 5.54, 34.99], [2.0, 4.25, 34.97], [2.0, 2.72, 32.94], [0.0, 1.16, 33.01], [0.0, 5.57, 31.01], [2.0, 4.25, 30.92]], "relaxed_positions_A": [[3.99, 5.25, 7.54], [1.99, 4.08, 6.85], [2.0, 2.85, 8.98], [3.99, 1.43, 9.1], [0.0, 5.65, 11.1], [2.0, 4.22, 11.05], [2.0, 2.84, 13.08], [0.0, 1.42, 13.08], [0.0, 0.0, 15.07], [2.0, 4.25, 15.07], [2.0, 2.84, 17.07], [0.0, 1.42, 17.07], [0.0, 0.0, 19.07], [2.0, 4.25, 19.07], [2.0, 2.84, 21.07], [0.0, 1.42, 21.07], [0.0, 0.0, 23.07], [2.0, 4.25, 23.07], [2.0, 2.83, 25.06], [4.0, 1.42, 25.07], [0.0, -0.0, 27.06], [2.0, 4.25, 27.05], [2.0, 2.83, 29.05], [0.0, 1.4, 29.08], [2.0, 2.29, 48.6], [0.01, 0.96, 49.18], [0.01, 5.52, 47.09], [2.01, 4.23, 47.04], [2.0, 2.69, 44.99], [0.01, 1.13, 45.05], [0.0, 5.55, 43.03], [2.0, 4.26, 43.03], [2.0, 2.72, 41.02], [0.0, 1.16, 41.02], [0.0, 5.55, 39.02], [2.0, 4.26, 39.02], [2.0, 2.72, 37.01], [0.0, 1.16, 37.01], [0.0, 5.54, 35.02], [2.0, 4.24, 34.99], [2.0, 2.72, 32.96], [0.0, 1.17, 33.03], [0.0, 5.56, 31.03], [2.0, 4.25, 30.93]], "largest_force_eV_per_A": 0.016}, "run_times": ["structure search with the learned potential PET-MAD and D3 (44 atoms): 161 s on 16 vCPUs (AMD EPYC).", "r²SCAN+rVV10 potentials and edges of a bulk crystal in our DFT code, 2 runs (4 atoms): 5 to 7 s each on 16 vCPUs (AMD EPYC, Intel Xeon).", "HSE06 band edges of a bulk crystal in our DFT code, 2 runs (4 atoms): 7 to 9 s each on 16 vCPUs (AMD EPYC).", "r²SCAN+rVV10 relaxation of a slab in our DFT code, 7 runs (20 to 44 atoms): 17 to 113 s each on 16 vCPUs (AMD EPYC, Intel Xeon).", "r²SCAN+rVV10 single point of a slab in our DFT code, 7 runs (20 to 44 atoms): 11 to 95 s each on 16 vCPUs (AMD EPYC, Intel Xeon)."]}